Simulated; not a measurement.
{"series": "Ga in silicides, between the sites", "what_changes": "the host", "about": "These values are gathered from the members' own records, and the series may have further members that aren't given here. A pair of members is compared in the methods that have both. The methods disagree on it if two put it in opposite orders, each by more than any stated margin, and it's otherwise too close to tell if one is within that margin. Signs are counted likewise. A percentage is null where the mean size is within the margin. Agreement between methods doesn't show that they're right.", "quantities": [{"quantity": "the solution energy from the guest's element, in eV", "methods_and_checks": [{"for": ["C49 TiSi₂", "TiSi", "TiSi₂", "Ti₅Si₃", "CoSi₂", "NiSi", "NiSi₂", "Ni₂Si", "Ni₃Si", "ZrSi₂", "NbSi₂", "MoSi₂", "Mo₃Si", "CsCl-type RuSi", "RhSi", "TaSi₂", "WSi₂", "IrSi"], "about": "Calculated in the DFT code at 0 K, at r²SCAN's structures, which began from a learned potential's search. The other methods are single points. These solution energies haven't been checked against measurements."}, {"for": ["VSi₂", "CoSi"], "about": "The other methods are single points. These solution energies haven't been checked against measurements."}], "members": [{"member": "C49 TiSi₂", "note": "In its lowest form the guest has taken a host atom's site, and pushed that atom out.", "r²SCAN": 4.29, "PBEsol": 4.32, "RPBE": 4.13, "optB86b-vdW": 4.24}, {"member": "TiSi", "note": "In its lowest form the guest has taken a host atom's site, and pushed that atom out.", "r²SCAN": 4.18, "PBEsol": 3.99, "RPBE": 3.96, "optB86b-vdW": 4.02}, {"member": "TiSi₂", "note": "In its lowest form the guest has taken a host atom's site, and pushed that atom out.", "r²SCAN": 2.71, "PBEsol": 2.88, "RPBE": 2.76, "optB86b-vdW": 2.72}, {"member": "Ti₅Si₃", "note": "In its lowest form the guest has taken a host atom's site, and pushed that atom out.", "r²SCAN": 0.52, "PBEsol": 0.38, "RPBE": 0.53, "optB86b-vdW": 0.37}, {"member": "VSi₂"}, {"member": "CoSi"}, {"member": "CoSi₂", "note": "In its lowest form the guest has taken a host atom's site, and pushed that atom out. Its own record lists a doubt.", "r²SCAN": 1.7, "PBEsol": 1.58, "RPBE": 1.73, "optB86b-vdW": 1.78}, {"member": "NiSi", "note": "In its lowest form the guest has taken a host atom's site, and pushed that atom out.", "r²SCAN": 2.73, "PBEsol": 2.64, "RPBE": 2.6, "optB86b-vdW": 2.67}, {"member": "NiSi₂", "note": "In its lowest form the guest has taken a host atom's site, and pushed that atom out.", "r²SCAN": 4.3, "PBEsol": 3.67, "RPBE": 3.46, "optB86b-vdW": 3.64}, {"member": "Ni₂Si", "note": "In its lowest form the guest has taken a host atom's site, and pushed that atom out.", "r²SCAN": 3.67, "PBEsol": 3.61, "RPBE": 3.36, "optB86b-vdW": 3.5}, {"member": "Ni₃Si", "note": "In its lowest form the guest has taken a host atom's site, and pushed that atom out.", "r²SCAN": 3.54, "PBEsol": 3.47, "RPBE": 3.02, "optB86b-vdW": 3.16}, {"member": "ZrSi₂", "note": "In its lowest form the guest has taken a host atom's site, and pushed that atom out.", "r²SCAN": 2.85, "PBEsol": 2.82, "RPBE": 2.85, "optB86b-vdW": 2.92}, {"member": "NbSi₂", "note": "In its lowest form the guest has taken a host atom's site, and pushed that atom out.", "r²SCAN": 3.45, "PBEsol": 3.58, "RPBE": 3.55, "optB86b-vdW": 3.47}, {"member": "MoSi₂", "note": "In its lowest form the guest has taken a host atom's site, and pushed that atom out. Its own record lists a doubt.", "r²SCAN": 5.46, "PBEsol": 5.45, "RPBE": 5.33, "optB86b-vdW": 5.26}, {"member": "Mo₃Si", "r²SCAN": 6.24, "PBEsol": 6.12, "RPBE": 5.89, "optB86b-vdW": 5.96}, {"member": "CsCl-type RuSi", "note": "In its lowest form the guest has taken a host atom's site, and pushed that atom out.", "r²SCAN": 6.71, "PBEsol": 6.65, "RPBE": 6.15, "optB86b-vdW": 6.22}, {"member": "RhSi", "note": "In its lowest form the guest has taken a host atom's site, and pushed that atom out.", "r²SCAN": 2.31, "PBEsol": 2.5, "RPBE": 2.31, "optB86b-vdW": 2.36}, {"member": "TaSi₂", "note": "In its lowest form the guest has taken a host atom's site, and pushed that atom out.", "r²SCAN": 4.37, "PBEsol": 4.39, "RPBE": 4.35, "optB86b-vdW": 4.27}, {"member": "WSi₂", "note": "In its lowest form the guest has taken a host atom's site, and pushed that atom out. A structure with a host atom further away lies about 0.1 eV lower, and isn't counted. Its own record lists a doubt.", "r²SCAN": 6.37, "PBEsol": 6.35, "RPBE": 6.22, "optB86b-vdW": 6.14}, {"member": "IrSi", "note": "In its lowest form the guest has taken a host atom's site, and pushed that atom out.", "r²SCAN": 1.94, "PBEsol": 2.05, "RPBE": 1.94, "optB86b-vdW": 1.96}]}, {"quantity": "the migration barrier as an interstitial, along the easiest direction, in eV", "methods_and_checks": [{"for": ["C49 TiSi₂", "TiSi", "TiSi₂", "Ti₅Si₃", "CoSi₂", "NiSi", "NiSi₂", "Ni₂Si", "Ni₃Si", "ZrSi₂", "NbSi₂", "MoSi₂", "Mo₃Si", "CsCl-type RuSi", "RhSi", "TaSi₂", "WSi₂", "IrSi"], "about": "Calculated in the DFT code at 0 K, at r²SCAN's structures, which began from a learned potential's search. The other methods are single points. Interstitials' barriers in compounds haven't been checked against measurements."}, {"for": ["VSi₂", "CoSi"], "about": "The other methods are single points. Interstitials' barriers in compounds haven't been checked against measurements."}], "members": [{"member": "C49 TiSi₂", "note": "In its lowest form the guest has taken a host atom's site, and pushed that atom out.", "r²SCAN": 1.13, "PBEsol": 1.11, "RPBE": 1.03, "optB86b-vdW": 1.09}, {"member": "TiSi", "note": "In its lowest form the guest has taken a host atom's site, and pushed that atom out.", "r²SCAN": 1.98, "PBEsol": 2.0, "RPBE": 1.93, "optB86b-vdW": 1.91}, {"member": "TiSi₂", "note": "In its lowest form the guest has taken a host atom's site, and pushed that atom out.", "r²SCAN": 0.51, "PBEsol": 0.46, "RPBE": 0.43, "optB86b-vdW": 0.46}, {"member": "Ti₅Si₃", "note": "In its lowest form the guest has taken a host atom's site, and pushed that atom out.", "r²SCAN": 1.99, "PBEsol": 1.91, "RPBE": 1.96, "optB86b-vdW": 1.9}, {"member": "VSi₂"}, {"member": "CoSi"}, {"member": "CoSi₂", "note": "In its lowest form the guest has taken a host atom's site, and pushed that atom out. Its own record lists a doubt.", "r²SCAN": 2.97, "PBEsol": 2.89, "RPBE": 2.64, "optB86b-vdW": 2.73}, {"member": "NiSi", "note": "In its lowest form the guest has taken a host atom's site, and pushed that atom out.", "r²SCAN": 1.35, "PBEsol": 1.38, "RPBE": 1.23, "optB86b-vdW": 1.33}, {"member": "NiSi₂", "note": "In its lowest form the guest has taken a host atom's site, and pushed that atom out.", "r²SCAN": 1.4, "PBEsol": 1.31, "RPBE": 1.35, "optB86b-vdW": 1.28}, {"member": "Ni₂Si", "note": "In its lowest form the guest has taken a host atom's site, and pushed that atom out. Its own record lists a doubt.", "r²SCAN": 1.23, "PBEsol": 1.28, "RPBE": 1.08, "optB86b-vdW": 1.12}, {"member": "Ni₃Si", "note": "In its lowest form the guest has taken a host atom's site, and pushed that atom out.", "r²SCAN": 0.97, "PBEsol": 0.92, "RPBE": 0.88, "optB86b-vdW": 0.89}, {"member": "ZrSi₂", "note": "In its lowest form the guest has taken a host atom's site, and pushed that atom out.", "r²SCAN": 1.03, "PBEsol": 0.97, "RPBE": 0.91, "optB86b-vdW": 0.96}, {"member": "NbSi₂", "note": "In its lowest form the guest has taken a host atom's site, and pushed that atom out.", "r²SCAN": 0.67, "PBEsol": 0.56, "RPBE": 0.6, "optB86b-vdW": 0.61}, {"member": "MoSi₂", "note": "In its lowest form the guest has taken a host atom's site, and pushed that atom out. Its own record lists a doubt.", "r²SCAN": 0.46, "PBEsol": 0.43, "RPBE": 0.49, "optB86b-vdW": 0.44}, {"member": "Mo₃Si", "r²SCAN": 1.22, "PBEsol": 1.19, "RPBE": 1.16, "optB86b-vdW": 1.15}, {"member": "CsCl-type RuSi", "note": "In its lowest form the guest has taken a host atom's site, and pushed that atom out. Its own record lists a doubt.", "r²SCAN": 1.38, "PBEsol": 1.15, "RPBE": 1.27, "optB86b-vdW": 1.18}, {"member": "RhSi", "note": "In its lowest form the guest has taken a host atom's site, and pushed that atom out.", "r²SCAN": 0.6, "PBEsol": 0.56, "RPBE": 0.56, "optB86b-vdW": 0.53}, {"member": "TaSi₂", "note": "In its lowest form the guest has taken a host atom's site, and pushed that atom out.", "r²SCAN": 0.69, "PBEsol": 0.57, "RPBE": 0.61, "optB86b-vdW": 0.62}, {"member": "WSi₂", "note": "In its lowest form the guest has taken a host atom's site, and pushed that atom out. A structure with a host atom further away lies about 0.1 eV lower, and isn't counted. Its own record lists a doubt.", "r²SCAN": 0.48, "PBEsol": 0.46, "RPBE": 0.51, "optB86b-vdW": 0.46}, {"member": "IrSi", "note": "In its lowest form the guest has taken a host atom's site, and pushed that atom out.", "r²SCAN": 0.55, "PBEsol": 0.55, "RPBE": 0.54, "optB86b-vdW": 0.47}]}]}